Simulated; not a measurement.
{"property": "nucleation of a metal on a surface: a small cluster, flat against heaped", "metal": "Ti", "atoms": 4, "substrate": "bare WC(0001), ending in W", "series": ["Ti clusters on bare WC(0001), ending in W, by the number of atoms", "Clusters of 4 atoms on bare WC(0001), ending in W, by the metal", "Clusters of 4 Ti atoms, by the substrate"], "slab": "The slab was cut from the bulk crystal, with 7 atomic layers, and W outermost on both sides. The lowest 3 are held at the bulk's places. Its cell has 84 atoms.", "method": "Plane-wave PAW DFT, with a dipole correction, a 3×3 k-mesh and 0.15 eV of Gaussian smearing, from which the energies are extrapolated to none. r²SCAN+rVV10 (cutoff 450 eV) chose the structures. RPBE (420 eV) and PBEsol (420 eV) relaxed those again wherever they give a value, with no wider search. All are on r²SCAN+rVV10's lattice. In the DFT code each final energy had a search for lower electronic states with collinear spins, which doesn't try every magnetic order. There is no spin–orbit, zero-point or thermal term, and no vibrations were calculated. The free atom is in each method's lowest state, which needn't be the real atom's.", "search": "The learned potentials PET-MAD-S v1.6.0 and PET-OMat-S v1.0.0 (with D3) and a third one relaxed 450 random, grown and altered starts, and any that split or came within 4.3 Å of its periodic image was dropped. r²SCAN+rVV10 at 450 eV on a 2×2 k-mesh shifted off Γ began to relax 17 of their low structures, and went on with 8, of which 3 had the full settings. A potential also chose some of the relaxations' steps, but every structure here ends on DFT's own forces (at most 0.06 eV/Å, or 0.08 in the other relaxed methods).", "definitions": "A cluster is heaped if an atom sits on top of others, or stands over 1.2 Å above one and clearly further from the slab, so an upright one counts. Any other is called flat, and can be tilted, puckered or even three-dimensional. Either may be a saddle. One under which a bond of the slab has parted counts apart, as reacted. Reactions, alloying and defects weren't searched for. But for their difference, the energies are of the lower of flat and heaped, and a positive binding is a gain.", "known_errors": "This method missed our own marks against measurements. In r²SCAN+rVV10, dimers' binding on metals had a median error of 47% (0.09 eV; always guessing the measured median gives 34%), too strong in 6 of 14, with the right sign in 10 of 11 changes over 0.1 eV. Lone atoms' binding, nearly all on metals, had a median error of 26% (0.53 eV; always guessing the measured median gives 15%), too strong in 21 of 26, with the right sign in 48 of 62 changes over 0.1 eV. Whether the flat cluster of six is the lower gave the observed wetting in 50 of 59 pairs, and wrongly said 'wets' in 9 and 'does not wet' in 0, while guessing that metals alone are wetted gets 50. No nitride, silica or passivated face was among these. A search of twice the effort from another seed, on 25 random pairs of this sort, ended over 0.1 eV lower for 8 of 129 structures and as much higher for 1 (by at most 1.2 eV, or 11% of that one's binding against free atoms). It found 6 forms that the first hadn't, and missed 3. With a denser mesh (and a metal one layer thicker) or a wider sheet, the binding per atom of 12 clusters of four against free atoms moved by at most 0.09 eV (2%). Heaped less flat moved by at most 0.11 eV (10% of its mean size), but for one case whose new search missed the lowest heap, by 2.0 eV.", "doubts": ["Some of these results are doubtful; see the notes after them."], "energies_eV": {"heaped less flat, for the whole cluster (positive if flat is lower)": {"r²SCAN+rVV10": 2.14, "RPBE": 2.13, "PBEsol": 2.6}, "binding per atom, against lone adatoms": {"r²SCAN+rVV10": 0.06, "RPBE": 0.34, "PBEsol": 0.48}, "binding of the last atom, against a lone adatom": {"r²SCAN+rVV10": 0.06, "RPBE": 0.4, "PBEsol": 0.69}, "energy per atom over the bulk metal": {"r²SCAN+rVV10": 0.12, "RPBE": 0.2, "PBEsol": 0.18}, "binding per atom, against free atoms": {"r²SCAN+rVV10": 4.75, "RPBE": 4.61, "PBEsol": 5.65}, "binding against two clusters, of 2 and 2 atoms": {"r²SCAN+rVV10": 0.28, "RPBE": 1.0, "PBEsol": 1.49}}, "agreement_on_the_sign": {"heaped less flat, for the whole cluster (positive if flat is lower)": "all 3 methods agree", "binding per atom, against lone adatoms": "all 3 methods agree"}, "structures_in_r²SCAN+rVV10": {"surface_cell_ang": [[10.07, 0.0], [-5.04, 8.72]], "flat": {"shape": "planar", "raised_atoms": 0, "distances_between_neighbours_ang": [2.62, 2.76, 2.8, 3.04, 3.1], "each_atom's_nearest_in_the_slab_ang": ["W 2.55, W 2.75", "W 2.55, W 2.73, W 2.79", "W 2.55, W 2.74, W 2.83", "W 2.58, W 2.74"], "heights_over_the_clean_slab's_highest_atom_but_H_ang": [2.22, 2.09, 2.12, 2.24], "largest_move_of_a_slab_atom_but_H_ang": 0.07, "bader_charge_e": 2.33, "atoms'_Hirshfeld_moments_muB": [1.0, -0.5, -0.6, 1.3], "moment_of_the_cell_muB": 1.2, "work_function_eV": 3.03, "binding_within_the_cluster_lifted_off_and_frozen_eV": 5.39, "binding_of_that_frozen_cluster_to_the_slab_eV": 13.61, "distance_to_its_periodic_image_ang": 5.4, "atoms_from_its_middle_ang": ["Ti 1.23 -0.56 0.05", "Ti -0.58 -2.45 -0.08", "Ti 0.69 2.44 -0.05", "Ti -1.34 0.56 0.07"], "nearest_slab_atoms_ang": ["W -1.23 -3.70 -2.19", "W 1.28 0.75 -2.13", "W 1.31 3.67 -2.20", "W -1.18 -0.76 -2.14", "W -1.22 2.20 -2.13", "W 1.30 -2.23 -2.12", "W -3.74 0.71 -2.15"]}, "heaped": {"shape": "three-dimensional", "raised_atoms": 1, "distances_between_neighbours_ang": [2.73, 2.73, 2.78, 2.92, 2.92, 2.97], "each_atom's_nearest_in_the_slab_ang": ["W 2.72, W 2.72, W 2.79", "W 4.57", "W 2.72, W 2.74, W 2.76", "W 2.72, W 2.74, W 2.76"], "heights_over_the_clean_slab's_highest_atom_but_H_ang": [2.16, 4.32, 2.16, 2.16], "largest_move_of_a_slab_atom_but_H_ang": 0.06, "bader_charge_e": 1.97, "atoms'_Hirshfeld_moments_muB": [-0.2, 2.5, 1.5, 1.5], "moment_of_the_cell_muB": 5.9, "work_function_eV": 3.26, "binding_within_the_cluster_lifted_off_and_frozen_eV": 6.03, "binding_of_that_frozen_cluster_to_the_slab_eV": 10.84, "distance_to_its_periodic_image_ang": 7.6, "atoms_from_its_middle_ang": ["Ti 1.70 0.00 -0.54", "Ti -0.06 0.00 1.62", "Ti -0.82 -1.48 -0.54", "Ti -0.82 1.48 -0.54"], "nearest_slab_atoms_ang": ["W 0.91 1.49 -2.67", "W 0.91 -1.49 -2.67", "W -1.67 0.00 -2.66", "W -1.66 2.96 -2.72", "W -1.66 -2.96 -2.72", "W 3.45 0.00 -2.71"]}}, "lone_adatom": {"binding_against_the_free_atom_eV": {"r²SCAN+rVV10": 4.69, "RPBE": 4.28, "PBEsol": 5.17}, "in_r²SCAN+rVV10": {"each_atom's_nearest_in_the_slab_ang": ["W 2.67, W 2.67, W 2.67"], "heights_over_the_clean_slab's_highest_atom_but_H_ang": [2.05], "largest_move_of_a_slab_atom_but_H_ang": 0.03, "bader_charge_e": 0.73, "atoms'_Hirshfeld_moments_muB": [1.6], "moment_of_the_cell_muB": 2.0, "work_function_eV": 3.61}}, "free_atom's_unpaired_electrons": {"r²SCAN+rVV10": 4.0, "RPBE": 3.7, "PBEsol": 4.0}, "bulk_metal_cohesive_energy_eV": {"r²SCAN+rVV10": 4.87, "RPBE": 4.81, "PBEsol": 5.82}, "clean_slab_in_r²SCAN+rVV10": {"work_function_eV": 5.18}, "other_runs": "Those of the lone adatom, the clean slab and the other references are in this pair's record of two atoms, and each smaller cluster's in its own.", "notes_on_the_results": {"doubts": ["The program questioned the state or energy of the heaped cluster in r²SCAN+rVV10 (unconfirmed_state)."]}, "run_times": ["relaxations with a learned potential, and not DFT, 5 runs (88 atoms): 1 to 14 s each on one shared H100.", "search for a cluster's structures on the learned potential PET-MAD-S v1.6.0 (88 atoms): 417 s on 8 vCPUs (Intel Xeon).", "search for a cluster's structures on the learned potential PET-OMat-S v1.0.0 (88 atoms): 326 s on 8 vCPUs (Intel Xeon).", "r²SCAN+rVV10 points of a first look at a cluster, in the DFT code, 7 runs (88 atoms): 219 to 803 s each on 8 vCPUs (AMD EPYC 9755, Intel Xeon).", "r²SCAN+rVV10 points of a first look at a cluster (first steps chosen on PET-MAD-S v1.6.0, corrected to them), in the DFT code, 6 runs (88 atoms): 327 to 2,016 s each on 8 vCPUs (AMD EPYC, AMD EPYC 9755, Intel Xeon).", "r²SCAN+rVV10 points of a first look at a cluster (first steps chosen on PET-OMat-S v1.0.0, corrected to them), in the DFT code, 4 runs (88 atoms): 300 to 1,157 s each on 8 vCPUs (AMD EPYC 9755, Intel Xeon).", "r²SCAN+rVV10 points that relax a cluster (first steps chosen on PET-MAD-S v1.6.0, corrected to them), in the DFT code, 2 runs (88 atoms): 878 to 981 s each on 8 vCPUs (AMD EPYC 9755, Intel Xeon).", "r²SCAN+rVV10 points that relax a cluster, in the DFT code (88 atoms): 405 s on 8 vCPUs (Intel Xeon).", "r²SCAN+rVV10 points that relax a cluster (first steps chosen on PET-OMat-S v1.0.0, corrected to them), in the DFT code, 2 runs (88 atoms): 735 to 2,767 s each on 8 vCPUs (AMD EPYC 9755, Intel Xeon).", "r²SCAN+rVV10 points that relax a cluster, with the search for lower states (first steps chosen on PET-MAD-S v1.6.0, corrected to them), in the DFT code, 2 runs (88 atoms): 2,436 to 2,583 s each on 16 vCPUs (AMD EPYC, Intel Xeon).", "r²SCAN+rVV10 points that relax a cluster, with the search for lower states, in the DFT code (88 atoms): 3,350 s on 16 vCPUs (Intel Xeon 6975P-C).", "RPBE points that relax a cluster, with the search for lower states (first steps chosen on PET-MAD-S v1.6.0, corrected to them), in the DFT code (88 atoms): 505 s on 16 vCPUs (AMD EPYC).", "PBEsol points that relax a cluster, with the search for lower states (first steps chosen on PET-MAD-S v1.6.0, corrected to them), in the DFT code (88 atoms): 575 s on 16 vCPUs (AMD EPYC).", "r²SCAN+rVV10 single points of a cluster lifted off its slab, with the search for lower states, in the DFT code, 2 runs (4 atoms): 569 to 844 s each on 8 vCPUs (AMD EPYC 9755).", "RPBE points that relax a cluster, with the search for lower states, in the DFT code (88 atoms): 3,820 s on 16 vCPUs (Intel Xeon).", "PBEsol points that relax a cluster, with the search for lower states, in the DFT code (88 atoms): 658 s on 16 vCPUs (Intel Xeon)."]}